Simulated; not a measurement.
{"material": "P6₃/mmc Zr(10-11) on Pnma LaLuO₃(100)", "family": "metals on semiconductors and insulators", "design": {"substrate": "LaLuO3", "film": "Zr", "fit": 1}, "method": "One abrupt interface between two stoichiometric slabs in vacuum, at 0 K, with the film strained to the substrate. Indices are on the axes of each space group's standard setting. Each crystal was relaxed beforehand in r²SCAN+rVV10 in VASP. The learned potential PET-MAD ranked its faces and endings, and with D3 chose the arrangement, and but for magnetic metals and some other magnets set the film's thinning and inner displacements and each slab's far face, which DFT holds as they are. r²SCAN+rVV10 in our DFT code (PAW, 480 eV, dipole correction) relaxed up to 6 Å on each side of the interface, and the same atoms of each slab alone, for up to three pairs of endings. The values are those of the pair with the highest work of separation less the cost of its two cuts, which is the potential's less what the bare slabs gain in DFT. Band edges are those of the unstrained bulk crystals in HSE06, plus any spin–orbit shift from r²SCAN in VASP, lined up by the atoms' potentials in each slab's middle, and followed to the interface along any field there.", "check_against_measurements": {"summary": "The barriers were compared with published measurements on 249 pairs, whatever face was measured and with a pair's two barriers related by its measured gap, and were 0.45 eV off for electrons and 0.53 for holes (root mean square), with the largest misses on wide gaps. Their differences between two substrates under one metal beat predicting none, though for electrons only narrowly without the gaps of over 5 eV, but those between two metals on one substrate didn't: they were 0.44 eV off against 0.38, though 70% of those measured at 0.2 eV or more had the right sign. The works were compared with those of 62 pairs, mostly from liquid drops on ceramics or glass and then raised by 28% (the median by which the solid metals' calculated surface energies exceed their liquids' measured surface tensions), and were 0.76 J/m² too high on average, most of all on nitrides, SiC and diamond, and their differences were worse than predicting none (1.04 against 0.54 J/m²). The dipole is unchecked. Where two metals' barriers were calculated to differ by 0.65 eV or more, the measured difference was typically a third of that, so a ranking of metals is the calculation's, and may not hold in real contacts. The 25 electron barriers that were calculated at 0.6 eV or less, with 1.5 eV or more for holes, were 0.5 eV too low on average. About a fifth of the library was added after this comparison: most of its magnets, ordered alloys and semimetals, every crystal of over 24 atoms, and those with Pr, Nd or a noble gas. Eleven electron barriers with those metals, seven of them Cr's, were then 0.77 eV off, or 0.43 without Cr on BN, which was 2.2 eV too low. Three more were stopped unfinished.", "properties": {"electron barrier": {"bar": "missed, with an error in a change of substrate of 0.63 eV, against a bar of 0.40 and 1.31 for predicting no change", "least_change_taken_as_resolved": "0.65 eV"}, "hole barrier": {"bar": "missed, with an error in a change of substrate of 0.80 eV, against a bar of 0.40 and 1.71 for predicting no change", "least_change_taken_as_resolved": "0.8 eV"}}, "failed": {"a barrier's change between two metals on one substrate": "an error of 0.44 eV, against a bar of 0.40 and 0.38 for predicting no change", "work of separation": "an error in a change of 1.04 J/m², against a bar of 0.45 and 0.54 for predicting no change"}}, "known_limit": "Against measurements of liquid metals on crystals with a gap, this method's works of separation did worse than predicting no change. They are those of ideal, clean faces, and can be many times the measured ones, above all on diamond, SiC and nitrides. Where our DFT code holds a lanthanide's 4f shell in the core, it uses pslibrary's PAW files with an added f projector. That projector was set by agreement with VASP, so a repeat in VASP isn't wholly independent.", "warnings": ["The 4f electrons of Lu are held in the core, as for a trivalent atom, by pslibrary's PAW files with an added f projector that was set by agreement with VASP.", "Nothing tests how far the two crystals would react in time, or whether this interface could be grown. Other faces, endings or oxygen contents can give very different values."], "caution": "Some of these results are doubtful; see the notes after them.", "substrate": {"formula": "LaLuO3", "space_group": "Pnma", "lattice_lengths_A": [5.956, 8.295, 5.778], "face": "(100)", "cells_in_the_ending": 1, "outer_planes_before_relaxing": "O₂, LaLu₂O at 1.0 Å, LaO at 1.5 Å, O₂ at 2.3 Å", "on_the_relaxed_bare_face": "each element's outermost atom lies at a depth of 0.0 Å for O, 0.7 Å for La and 0.9 Å for Lu", "hse06_gap_eV": 6.56, "r2scan_rvv10_gap_without_spin_orbit_coupling_eV": 5.11, "spin_orbit_coupling_included": true, "bare_ionisation_energy_eV": 6.6, "bare_electron_affinity_eV": 0.04}, "film": {"formula": "Zr", "space_group": "P6_3/mmc", "lattice_lengths_A": [3.236, 3.236, 5.14], "face": "(10-11)", "cells_in_the_ending": 1, "outer_planes_before_relaxing": "Zr, Zr at 0.4 Å, Zr at 2.5 Å, Zr at 2.9 Å", "note": "The lattice lengths are the unstrained crystal's, and the bare levels the strained film's.", "bare_work_function_eV": 3.77}, "fit": "5 cells of Zr(10-11) on 2 of LaLuO₃(100), with [1-543] along [01-1], in 95.9 Å² and 190 atoms; the film is strained by +2.5% and −1.3% in the plane and −0.5% along its normal", "values": {"electron_barrier_eV": 1.95, "hole_barrier_eV": 4.61, "work_of_separation_J_per_m2": 1.99, "shortest_distance_across_A": 2.18, "interface_dipole_eV": 1.78}, "standard_errors": {}, "definitions": {"electron_barrier_eV": "The substrate's conduction edge less the Fermi level.", "hole_barrier_eV": "The Fermi level less the substrate's valence edge.", "work_of_separation_J_per_m2": "The energy to part the interface into two relaxed slabs, with the film still strained.", "shortest_distance_across_A": "The shortest distance between an atom of the substrate and one of the film.", "interface_dipole_eV": "How far joining raises the film's levels against the substrate's, from where a common vacuum level puts them."}, "search": ["the learned potential PET-MAD, with D3's dispersion, relaxed 32 placings, and has a work of separation of 2.12 J/m² for this one", "LaLuO₃ ends, before relaxing and in one cell of its face, in O₂, LaLu₂O at 1.0 Å, LaO at 1.5 Å, O₂ at 2.3 Å", "Zr ends, before relaxing and in one cell of its face, in Zr, Zr at 0.4 Å, Zr at 2.5 Å, Zr at 2.9 Å"], "other_endings": [], "bonding": "shortest distance across 2.18 Å (Zr–O, the film's atom first); contacts within 1.17 times their covalent radii and 0.7 Å of both atoms' shortest: Zr–O 11.5 per nm² at 2.18–2.37 Å, Zr–La 1.0 per nm² at 3.32 Å", "structure": {"cell_A": [[5.778, 8.295, 0.0], [-5.778, 8.295, 0.0], [0.0, 0.0, 44.8]], "symbols": "O O La O Lu Lu O La O O O O La O Lu Lu O La O O O O La O Lu Lu O La O O O O La O Lu Lu O La O O O O La O Lu Lu O La O O O O La O Lu Lu O La O O O O La O Lu Lu O La O O O O La O Lu Lu O La O O O O La O Lu Lu O La O O O O La O Lu Lu O La O O O O La O Lu Lu O La O O O O La O Lu Lu O La O O O O La O Lu Lu O La O O O O La O Lu Lu O La O O Zr Zr Zr Zr Zr Zr Zr Zr Zr Zr Zr Zr Zr Zr Zr Zr Zr Zr Zr Zr Zr Zr Zr Zr Zr Zr Zr Zr Zr Zr Zr Zr Zr Zr Zr Zr Zr Zr Zr Zr Zr Zr Zr Zr Zr Zr Zr Zr Zr Zr", "substrate_atoms": 140, "positions_from_the_learned_potential_A": [[-2.09, 12.31, 6.64], [-2.08, 8.43, 6.64], [2.97, 6.22, 7.28], [0.62, 2.07, 7.18], [5.63, 8.39, 7.53], [-0.15, 4.05, 7.53], [-0.54, 14.52, 7.69], [-2.91, 10.37, 7.64], [1.67, 4.7, 8.67], [1.67, 7.74, 8.67], [-1.07, 11.96, 9.36], [-1.07, 8.77, 9.36], [0.13, 6.22, 10.13], [-3.57, 10.37, 10.14], [-2.91, 8.3, 10.44], [2.87, 4.14, 10.44], [3.55, 6.22, 10.69], [-0.07, 10.37, 10.8], [1.13, 4.66, 11.65], [1.13, 7.78, 11.65], [-1.76, 11.93, 12.27], [-1.76, 8.81, 12.27], [2.81, 6.22, 13.16], [0.67, 2.07, 13.17], [0.0, 0.0, 13.45], [0.0, 4.15, 13.45], [-0.67, 14.52, 13.73], [-2.81, 10.37, 13.74], [1.76, 4.66, 14.62], [1.76, 7.78, 14.62], [-1.13, 11.93, 15.25], [-1.13, 8.81, 15.25], [0.08, 6.22, 16.14], [-3.56, 10.37, 16.15], [-2.89, 8.3, 16.43], [2.89, 4.15, 16.43], [3.56, 6.22, 16.71], [-0.08, 10.37, 16.72], [1.13, 4.66, 17.6], [1.13, 7.78, 17.6], [-1.76, 11.93, 18.23], [-1.76, 8.81, 18.23], [2.81, 6.22, 19.12], [0.67, 2.07, 19.12], [0.0, 0.0, 19.41], [0.0, 4.15, 19.41], [-0.67, 14.52, 19.69], [-2.81, 10.37, 19.69], [1.76, 4.66, 20.58], [1.76, 7.78, 20.58], [-1.11, 12.0, 21.28], [-1.11, 8.74, 21.28], [0.08, 6.21, 22.05], [-3.52, 10.37, 22.13], [-2.92, 8.28, 22.44], [2.86, 4.16, 22.45], [3.55, 6.23, 22.72], [0.0, 10.37, 22.51], [0.97, 4.49, 23.46], [1.14, 7.8, 23.62], [-2.08, 12.22, 24.47], [-2.09, 8.51, 24.48], [2.83, 6.36, 25.18], [0.67, 2.07, 25.82], [-0.02, 0.05, 25.31], [-0.02, 4.08, 25.32], [-0.59, 14.61, 25.59], [-2.71, 10.37, 25.85], [1.62, 4.99, 26.7], [1.67, 8.42, 26.66], [-2.09, 4.01, 6.64], [3.69, 8.43, 6.64], [-2.81, 6.22, 7.28], [0.62, 10.37, 7.18], [-0.15, 8.39, 7.53], [-0.15, 12.35, 7.53], [-0.54, 6.22, 7.69], [2.86, 10.37, 7.64], [1.67, 12.99, 8.67], [-4.1, 7.74, 8.67], [-1.07, 3.67, 9.36], [4.71, 8.77, 9.36], [0.13, 14.52, 10.13], [2.21, 10.37, 10.14], [2.87, 8.3, 10.44], [2.87, 12.44, 10.44], [-2.23, 6.22, 10.69], [-0.07, 2.07, 10.8], [1.13, 12.95, 11.65], [-4.65, 7.78, 11.65], [-1.76, 3.64, 12.27], [4.02, 8.81, 12.27], [-2.97, 6.22, 13.16], [0.67, 10.37, 13.17], [0.0, 8.3, 13.45], [0.0, 12.44, 13.45], [-0.67, 6.22, 13.73], [2.97, 10.37, 13.74], [1.76, 12.95, 14.62], [-4.02, 7.78, 14.62], [-1.13, 3.64, 15.25], [4.65, 8.81, 15.25], [0.08, 14.52, 16.14], [2.22, 10.37, 16.15], [2.89, 8.3, 16.43], [-2.89, 4.15, 16.43], [-2.22, 6.22, 16.71], [-0.08, 2.07, 16.72], [1.13, 12.95, 17.6], [-4.65, 7.78, 17.6], [-1.76, 3.64, 18.23], [4.02, 8.81, 18.23], [-2.97, 6.22, 19.12], [0.67, 10.37, 19.12], [0.0, 8.3, 19.41], [0.0, 12.44, 19.41], [-0.67, 6.22, 19.69], [2.97, 10.37, 19.69], [1.76, 12.95, 20.58], [-4.02, 7.78, 20.58], [-1.15, 3.62, 21.2], [4.63, 8.83, 21.2], [0.07, 14.52, 22.05], [2.27, 10.37, 22.18], [2.9, 8.26, 22.37], [-2.88, 4.18, 22.37], [-2.22, 6.21, 22.72], [-0.09, 2.08, 22.58], [1.14, 12.93, 23.62], [-4.8, 7.92, 23.47], [-1.77, 3.6, 24.19], [4.02, 8.84, 24.19], [-2.94, 6.07, 25.17], [0.18, 10.36, 24.86], [-0.15, 8.18, 25.3], [-0.15, 12.55, 25.3], [-0.59, 6.12, 25.58], [2.58, 10.36, 25.39], [1.67, 12.29, 26.67], [-4.16, 7.43, 26.7], [2.34, 3.73, 38.16], [-0.88, 3.72, 37.71], [1.17, 5.39, 35.9], [-1.99, 5.38, 35.36], [-0.13, 3.73, 33.4], [2.51, 5.39, 32.95], [-1.43, 5.46, 30.88], [1.07, 3.78, 30.51], [2.91, 5.02, 28.4], [-0.18, 5.76, 27.86], [2.34, 7.04, 38.16], [-0.88, 7.04, 37.71], [1.17, 8.71, 35.9], [-1.99, 8.7, 35.36], [-0.13, 7.05, 33.4], [2.51, 8.7, 32.95], [-1.38, 8.62, 31.04], [1.31, 7.03, 30.46], [3.15, 8.57, 28.31], [0.08, 8.78, 28.28], [2.34, 10.36, 38.16], [-0.88, 10.36, 37.71], [1.17, 12.02, 35.9], [-1.99, 12.02, 35.36], [-0.13, 10.37, 33.4], [2.51, 12.02, 32.95], [-1.38, 12.12, 31.05], [1.29, 10.36, 30.47], [-2.61, 3.85, 28.31], [0.09, 11.95, 28.28], [-3.44, 5.38, 38.16], [-0.88, 13.68, 37.71], [-4.61, 7.05, 35.9], [3.78, 7.04, 35.36], [-0.13, 13.68, 33.4], [-3.27, 7.05, 32.95], [4.35, 6.97, 30.89], [1.32, 13.69, 30.46], [-2.87, 7.42, 28.39], [-0.19, 14.98, 27.86], [-3.44, 8.7, 38.16], [4.9, 8.7, 37.71], [1.17, 2.07, 35.9], [3.78, 10.36, 35.36], [-0.13, 0.41, 33.4], [-3.27, 10.36, 32.95], [4.31, 10.36, 30.9], [-4.69, 8.65, 30.51], [-2.63, 10.37, 29.12], [-0.02, 2.05, 28.0]], "relaxed_positions_A": [[-2.09, 12.31, 6.64], [-2.08, 8.43, 6.64], [2.97, 6.22, 7.28], [0.62, 2.07, 7.18], [5.63, 8.39, 7.53], [-0.15, 4.05, 7.53], [-0.54, 14.52, 7.69], [-2.91, 10.37, 7.64], [1.67, 4.7, 8.67], [1.67, 7.74, 8.67], [-1.07, 11.96, 9.36], [-1.07, 8.77, 9.36], [0.13, 6.22, 10.13], [-3.57, 10.37, 10.14], [-2.91, 8.3, 10.44], [2.87, 4.14, 10.44], [3.55, 6.22, 10.69], [-0.07, 10.37, 10.8], [1.13, 4.66, 11.65], [1.13, 7.78, 11.65], [-1.76, 11.93, 12.27], [-1.76, 8.81, 12.27], [2.81, 6.22, 13.16], [0.67, 2.07, 13.17], [0.0, 0.0, 13.45], [0.0, 4.15, 13.45], [-0.67, 14.52, 13.73], [-2.81, 10.37, 13.74], [1.76, 4.66, 14.62], [1.76, 7.78, 14.62], [-1.13, 11.93, 15.25], [-1.13, 8.81, 15.25], [0.08, 6.22, 16.14], [-3.56, 10.37, 16.15], [-2.89, 8.3, 16.43], [2.89, 4.15, 16.43], [3.56, 6.22, 16.71], [-0.08, 10.37, 16.72], [1.13, 4.66, 17.6], [1.13, 7.78, 17.6], [-1.76, 11.93, 18.23], [-1.76, 8.81, 18.23], [2.81, 6.22, 19.12], [0.67, 2.07, 19.12], [0.0, 0.0, 19.41], [0.0, 4.15, 19.41], [-0.67, 14.52, 19.69], [-2.81, 10.37, 19.69], [1.76, 4.66, 20.58], [1.76, 7.78, 20.58], [-1.13, 11.97, 21.22], [-1.13, 8.77, 21.22], [0.07, 6.19, 22.09], [-3.52, 10.37, 22.09], [-2.89, 8.28, 22.42], [2.89, 4.16, 22.42], [3.56, 6.23, 22.66], [-0.02, 10.37, 22.56], [1.0, 4.4, 23.42], [1.12, 7.8, 23.54], [-1.93, 12.06, 24.33], [-1.93, 8.67, 24.33], [2.91, 6.41, 25.24], [0.55, 2.07, 25.79], [0.05, 0.02, 25.28], [0.05, 4.13, 25.28], [-0.51, 14.58, 25.44], [-2.83, 10.37, 25.75], [1.63, 4.97, 26.63], [1.66, 8.33, 26.63], [-2.09, 4.01, 6.64], [3.69, 8.43, 6.64], [-2.81, 6.22, 7.28], [0.62, 10.37, 7.18], [-0.15, 8.39, 7.53], [-0.15, 12.35, 7.53], [-0.54, 6.22, 7.69], [2.86, 10.37, 7.64], [1.67, 12.99, 8.67], [-4.1, 7.74, 8.67], [-1.07, 3.67, 9.36], [4.71, 8.77, 9.36], [0.13, 14.52, 10.13], [2.21, 10.37, 10.14], [2.87, 8.3, 10.44], [2.87, 12.44, 10.44], [-2.23, 6.22, 10.69], [-0.07, 2.07, 10.8], [1.13, 12.95, 11.65], [-4.65, 7.78, 11.65], [-1.76, 3.64, 12.27], [4.02, 8.81, 12.27], [-2.97, 6.22, 13.16], [0.67, 10.37, 13.17], [0.0, 8.3, 13.45], [0.0, 12.44, 13.45], [-0.67, 6.22, 13.73], [2.97, 10.37, 13.74], [1.76, 12.95, 14.62], [-4.02, 7.78, 14.62], [-1.13, 3.64, 15.25], [4.65, 8.81, 15.25], [0.08, 14.52, 16.14], [2.22, 10.37, 16.15], [2.89, 8.3, 16.43], [-2.89, 4.15, 16.43], [-2.22, 6.22, 16.71], [-0.08, 2.07, 16.72], [1.13, 12.95, 17.6], [-4.65, 7.78, 17.6], [-1.76, 3.64, 18.23], [4.02, 8.81, 18.23], [-2.97, 6.22, 19.12], [0.67, 10.37, 19.12], [0.0, 8.3, 19.41], [0.0, 12.44, 19.41], [-0.67, 6.22, 19.69], [2.97, 10.37, 19.69], [1.76, 12.95, 20.58], [-4.02, 7.78, 20.58], [-1.15, 3.62, 21.18], [4.63, 8.82, 21.18], [0.07, 14.55, 22.09], [2.26, 10.37, 22.1], [2.9, 8.28, 22.38], [-2.88, 4.17, 22.38], [-2.22, 6.22, 22.66], [-0.07, 2.07, 22.59], [1.12, 12.94, 23.54], [-4.78, 8.04, 23.42], [-1.75, 3.63, 24.19], [4.03, 8.81, 24.19], [-2.86, 6.03, 25.24], [0.43, 10.37, 24.86], [-0.06, 8.26, 25.25], [-0.06, 12.48, 25.25], [-0.51, 6.16, 25.44], [2.76, 10.37, 25.58], [1.66, 12.4, 26.63], [-4.15, 7.47, 26.63], [2.38, 3.73, 38.15], [-0.83, 3.73, 37.69], [1.21, 5.39, 35.89], [-1.95, 5.39, 35.35], [-0.09, 3.73, 33.39], [2.55, 5.39, 32.93], [-1.36, 5.51, 30.85], [1.08, 3.77, 30.52], [2.92, 5.01, 28.38], [-0.17, 5.85, 27.76], [2.38, 7.05, 38.15], [-0.83, 7.04, 37.69], [1.21, 8.71, 35.89], [-1.95, 8.71, 35.35], [-0.09, 7.05, 33.39], [2.55, 8.71, 32.93], [-1.37, 8.65, 31.03], [1.32, 7.06, 30.47], [3.17, 8.35, 28.37], [0.08, 8.79, 28.29], [2.38, 10.37, 38.15], [-0.83, 10.36, 37.69], [1.21, 12.03, 35.89], [-1.95, 12.02, 35.35], [-0.09, 10.37, 33.39], [2.55, 12.03, 32.93], [-1.37, 12.08, 31.03], [1.25, 10.37, 30.48], [-2.61, 4.09, 28.37], [0.08, 11.94, 28.28], [-3.39, 5.39, 38.15], [-0.83, 13.68, 37.69], [-4.56, 7.05, 35.89], [3.83, 7.05, 35.35], [-0.09, 13.69, 33.39], [-3.22, 7.05, 32.93], [4.41, 6.93, 30.85], [1.32, 13.67, 30.47], [-2.86, 7.43, 28.38], [-0.17, 14.89, 27.76], [-3.39, 8.71, 38.15], [4.94, 8.7, 37.69], [1.21, 2.07, 35.89], [3.83, 10.36, 35.35], [-0.09, 0.42, 33.39], [-3.22, 10.37, 32.93], [4.28, 10.37, 30.92], [-4.7, 8.67, 30.52], [-2.68, 10.37, 29.07], [-0.08, 2.07, 28.04]], "largest_force_eV_per_A": 0.078}, "notes_on_the_results": {"warnings": ["The slab of LaLuO₃ carries a field, by which its levels are put 0.20 eV lower at the interface than in its middle. The values are less sure for that."]}, "run_times": ["structure search with the learned potential PET-MAD and D3 (190 atoms): 364 s on 16 vCPUs (AMD EPYC).", "r²SCAN+rVV10 potentials and edges of a bulk crystal in our DFT code (20 atoms): 13 s on 16 vCPUs (AMD EPYC).", "HSE06 band edges of a bulk crystal in our DFT code (20 atoms): 108 s on 60 vCPUs (AMD EPYC).", "r²SCAN+rVV10 relaxation of a slab in our DFT code, 4 runs (140 to 190 atoms): 655 to 8,590 s each on 16 vCPUs (AMD EPYC, Intel Xeon).", "r²SCAN+rVV10 single point of a slab in our DFT code (190 atoms): 2,624 s on 60 vCPUs (AMD EPYC).", "r²SCAN+rVV10 single point of a slab in our DFT code (140 atoms): 761 s on 16 vCPUs (AMD EPYC).", "r²SCAN+rVV10 relaxation of a slab in our DFT code (50 atoms): 35 s on 16 vCPUs (AMD EPYC).", "r²SCAN+rVV10 single point of a slab in our DFT code (50 atoms): 37 s on 16 vCPUs (AMD EPYC)."]}